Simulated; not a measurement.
{"reaction": "In(C2H5)F2 + Zn(C2H5)2 → In(C2H5)2F + Zn(C2H5)F", "what": "Exchange of ligands in the gas: F on In changes places with C2H5 on the Zn of Zn(C2H5)2.", "about": "One reaction of two uncharged molecules in the gas. The first is a precursor for atomic layer or chemical vapour deposition, a fragment of one or the product of its earlier exchanges, and the other a co-reactant, etchant, by-product or radical that it may meet. Such reactions run where doses overlap, and are only analogues of those on a surface. The reaction was listed by rule, so the same pair may react faster in another way, and its molecules may never have been made. Each is taken as a monomer, though some, such as BH3 and many of Al's, dimerise. Formulas show which atoms are joined, and no multiple bonds.", "method": {"program": "PySCF 2.15.1, in Gaussian basis sets with density fitting. Elements beyond Kr have scalar-relativistic core potentials, and lighter ones no relativity.", "search": "The learned potential OrbMol-v2 searched each molecule's shapes, conformers and spins. It sought the path from random guesses with the bonds half made, and by drawing the free molecules together, and followed each saddle down on both sides. Isomers of one complex are taken to interconvert freely.", "structures": "The lowest few forms of each molecule and the lowest path's saddles were relaxed in ωB97X-D3(BJ), in def2-TZVP with def2-SVP on C and H. So were that path's intermediates, and the reactants' complex and the deepest one where the potential binds them by over 34 kJ/mol, in one whole spin. That functional also gave the harmonic vibrations (by finite differences), the dipoles, the Mayer bond orders and the Hirshfeld charges, whose free atoms are spherical, spin-restricted Hartree–Fock ones.", "energies": "Single points on those structures in def2-TZVPD, with no counterpoise correction. ωB97M-V is the main method, and each molecule has the spin that is lowest in it. Open shells are unrestricted, and so is a singlet saddle, pair's complex or molecule with a partly filled d shell, where ωB97X-D3(BJ) finds that lower. Those states were tested for stability only in that functional, from which the others start. The d⁰ molecules of Cr, Ru and Os were tested too, unless a doubt says otherwise, but are taken as open shells only where all four functionals prefer that by 8 kJ/mol or more, since exact exchange favours it. Other singlet molecules are restricted and untested. r²SCAN has no exact exchange, and usually puts barriers too low. Spin–orbit coupling is left out, but for the levels of free O, OH and halogen atoms, which are from separate first-order PBE0 runs in our DFT code.", "CCSD(T)": "On restricted Hartree–Fock orbitals with a frozen core, in def2-TZVPP, plus MP2's change on going to def2-QZVPP. It isn't extrapolated to a complete basis. Transition metals' outer s and p shells, and the d shells of Ga to Br and In to I, are correlated in these valence bases with no counterpoise correction, which overbinds their saddles and complexes (by up to 26 kJ/mol, or 39%, in a few tests in MP2).", "thermal_terms": "Ideal gases at 1 bar, of rigid rotors with unscaled harmonic vibrations, each in one conformer. The entropy of modes under about 100 cm⁻¹ is damped by Grimme's formula. All the methods share these terms.", "rates": "Transition-state theory from the free reactants over each saddle, with Eckart's tunnelling. That is in series with their meeting, as hard spheres 5 Å across, and with the products' parting, by detailed balance with such a meeting (or for a single product, with its falling apart at kT/h). They're forward rates, in the limit of high pressure, with any complex in a steady state. An error of 10 kJ/mol changes one eightfold at 300 °C. The shared entropies' error can be tenfold too, and isn't in the spread."}, "known_errors": ["Against measurements on small molecules, ωB97M-V missed three of our five marks. Its reaction enthalpies are off by 7 kJ/mol on average (8%) in 27 cases with no transition metal, which passed, and by 20 (24%) in 14 with one, which missed. Its 16 rates of abstraction are off threefold on average, which passed. Its 12 other rates are off twentyfold, and their changes between like cases by 106%, which missed. The worst are its only two of transition metals: Ti(NMe2)4 with NH3 is ten million times too slow, for no known reason, and Fe(CO)4 with H2, which changes spin, 20,000 times too fast. Its 20 activation energies are off by 7 kJ/mol (42%), which missed. In that order CCSD(T), which lacks that Ti case, is off by 6%, 16%, elevenfold, eightfold and 21%. Four more cases have no calculated rate. Nearly all the rates are of silanes and germanes, and none is of Mo, W, Ru, Rh or Ir, nor of an exchange between centres, a silylation, an addition to an oxo or a transfer of O.", "In 47 random cases with a rate, most of them small, a separate search from other random starts gave one over ten times higher in 1 (2%), by 300,000 times, and over ten times lower in 2.", "DFT refines only the potential's lowest saddle for a stage, unless that fails. "], "molecules": {"In(C2H5)F2": {"spin": "singlet", "reacting_bonds": ["In–F 1.95 Å, order 0.84"], "charges_e": ["In +0.78"], "dipole_D": 4.89, "symmetry_number": 1}, "Zn(C2H5)2": {"spin": "singlet", "reacting_bonds": ["Zn–C 1.96 Å, order 0.97"], "charges_e": ["Zn +0.48"], "dipole_D": 0.13, "symmetry_number": 2}, "In(C2H5)2F": {"spin": "singlet", "reacting_bonds": ["In–C 2.13 Å, order 1.01"], "charges_e": ["In +0.65"], "dipole_D": 3.63, "symmetry_number": 2}, "Zn(C2H5)F": {"spin": "singlet", "reacting_bonds": ["Zn–F 1.76 Å, order 0.79"], "charges_e": ["Zn +0.56"], "dipole_D": 2.9, "symmetry_number": 1}}, "reaction_enthalpy_at_298_K_kJ_mol": {"ωB97M-V": -33.8, "PW6B95-D3(BJ)": -34.7, "PBE0-D3(BJ)": -34.0, "r²SCAN-D4": -33.6, "CCSD(T)": -31.1, "range": "3.6 kJ/mol, 11% of their mean size", "signs": "agree"}, "of_which_zero_point_kJ_mol": 1.5, "reaction_entropy_at_298_K_J_mol_K": -5.3, "ωB97M-V_reaction_free_energy_at_1_bar_kJ_mol": {"100 °C": -32.0, "200 °C": -31.6, "300 °C": -31.2, "400 °C": -30.9}, "paths": [{"whole_spin": "singlet", "tries": 88, "path": "The lowest found. A lower one may exist.", "stages": [{"saddle_between": "the reactants' complex and the products' complex, by descents in DFT", "imaginary_mode_cm-1": "90i", "enthalpy_over_the_free_reactants_at_298_K_kJ_mol": {"ωB97M-V": -54.0, "PW6B95-D3(BJ)": -52.4, "PBE0-D3(BJ)": -44.9, "r²SCAN-D4": -59.0, "range": "14.1 kJ/mol, 27% of their mean size", "signs": "agree"}, "of_which_zero_point_kJ_mol": 3.3, "entropy_at_298_K_J_mol_K": -197.7, "parting": ["In–F 1.98 Å, order 0.69", "Zn–C 2.01 Å, order 0.83"], "forming": ["In–C 3.00 Å, order 0.10", "Zn–F 2.41 Å, order 0.12"], "other_bonds_between_the_two": ["In–C 2.70 Å, order 0.19", "F–Zn 2.43 Å, order 0.12"], "charge_on_the_first_reactants_atoms_e": 0.0, "structure_Å": "In 0.00 0.00 0.00; C 0.02 -1.82 1.08; H -0.98 -2.27 0.95; H 0.11 -1.56 2.14; C 1.12 -2.79 0.64; H 1.03 -3.06 -0.42; H 1.07 -3.72 1.22; H 2.13 -2.37 0.79; F -0.61 1.78 0.62; F -0.28 0.33 -1.93; Zn 0.53 2.55 -1.36; C -0.74 3.78 -2.21; H -0.45 3.94 -3.26; H -0.65 4.78 -1.73; C -2.18 3.28 -2.12; H -2.30 2.30 -2.61; H -2.50 3.15 -1.07; H -2.90 3.97 -2.59; C 2.29 1.81 -0.71; H 2.63 2.56 0.02; H 2.91 1.98 -1.61; C 2.66 0.42 -0.18; H 2.27 0.23 0.85; H 3.75 0.27 -0.06; H 2.34 -0.41 -0.85"}], "lowest_complexes_found": [{"what": "the products' complex", "enthalpy_over_the_free_reactants_at_298_K_kJ_mol": {"ωB97M-V": -200.4, "PW6B95-D3(BJ)": -196.3, "PBE0-D3(BJ)": -191.3, "r²SCAN-D4": -201.9, "range": "10.6 kJ/mol, 5% of their mean size", "signs": "agree"}, "entropy_at_298_K_J_mol_K": -183.4, "parting": ["In–F 2.17 Å, order 0.30", "Zn–C 4.22 Å, order 0.00"], "forming": ["In–C 2.13 Å, order 1.02", "Zn–F 1.95 Å, order 0.43"], "other_bonds_between_the_two": ["F–Zn 1.95 Å, order 0.42"], "charge_on_the_first_reactants_atoms_e": -0.18}]}], "rates": {"°C": [100, 200, 300, 400], "log10_rate_constant_cm3_per_molecule_and_s": {"ωB97M-V": [-9.8, -10.8, -11.7, -12.3], "PW6B95-D3(BJ)": [-9.8, -10.9, -11.8, -12.4], "PBE0-D3(BJ)": [-10.6, -11.8, -12.5, -13.0], "r²SCAN-D4": [-9.6, -10.3, -11.2, -11.9], "range": [1.0, 1.5, 1.3, 1.1]}, "ωB97M-V_log10_chance_per_collision": [-0.2, -1.2, -2.2, -2.9], "ωB97M-V_limited_at_300_°C_by": "a saddle", "ωB97M-V_tunnelling_factor_at_the_highest_saddle": [1.0, 1.0, 1.0, 1.0]}, "doubts": ["Some of these results are doubtful; see the notes after them."], "notes_on_the_results": {"doubts": ["Its highest saddle lies below the free reactants in electronic energy, where transition-state theory overstates the rate.", "At 100 °C and 1 bar a complex's free energy in ωB97M-V is 99 kJ/mol under both the free reactants' and the products'. So once collisions have cooled it the pair can be held there, and the products may come far more slowly than this rate, which counts only free reactants."]}, "run_times": ["search over shapes, conformers and spins, with the learned potential OrbMol-v2, 4 runs (9 to 16 atoms): 17 to 51 s each on 4 vCPUs (AMD EPYC).", "ωB97X-D3(BJ) relaxations and vibrations, and single points in four functionals, in PySCF, 3 runs (10 to 16 atoms): 164 to 394 s each on 8 vCPUs (AMD EPYC).", "ωB97X-D3(BJ) relaxations and vibrations, and single points in four functionals, in PySCF (9 atoms): 162 s on 4 vCPUs (AMD EPYC).", "search for a reaction's path, with the learned potential OrbMol-v2 (25 atoms): 917 s on 16 vCPUs (AMD EPYC).", "ωB97X-D3(BJ) single points along a path, and a saddle search from its top, in PySCF (25 atoms): 5,647 s on 16 vCPUs (Intel Xeon).", "ωB97X-D3(BJ) relaxation of a complex, its vibrations, and single points in four functionals, in PySCF (25 atoms): 1,663 s on 16 vCPUs (AMD EPYC).", "CCSD(T) in a triple-zeta basis, and MP2 in that and a quadruple-zeta one, in PySCF, 2 runs (9 to 10 atoms): 430 to 562 s each on 8 vCPUs (AMD EPYC).", "CCSD(T) in a triple-zeta basis, and MP2 in that and a quadruple-zeta one, in PySCF, 2 runs (15 to 16 atoms): 1,568 to 2,296 s each on 16 vCPUs (AMD EPYC)."]}